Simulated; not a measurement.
{"material": "Pm-3m NiAl(110) on P3₂21 SiO₂(01-11)", "family": "metals on semiconductors and insulators", "design": {"substrate": "SiO2", "film": "NiAl", "fit": 1}, "method": "One abrupt interface between two stoichiometric slabs in vacuum, at 0 K, with the film strained to the substrate. Indices are on the axes of each space group's standard setting. Each crystal was relaxed beforehand in r²SCAN+rVV10 in VASP. The learned potential PET-MAD ranked its faces and endings, and with D3 chose the arrangement, and but for magnetic metals and some other magnets set the film's thinning and inner displacements and each slab's far face, which DFT holds as they are. r²SCAN+rVV10 in our DFT code (PAW, 480 eV, dipole correction) relaxed up to 6 Å on each side of the interface, and the same atoms of each slab alone, for up to three pairs of endings. The values are those of the pair with the highest work of separation less the cost of its two cuts, which is the potential's less what the bare slabs gain in DFT. Band edges are those of the unstrained bulk crystals in HSE06, plus any spin–orbit shift from r²SCAN in VASP, lined up by the atoms' potentials in each slab's middle, and followed to the interface along any field there.", "check_against_measurements": {"summary": "The barriers were compared with published measurements on 249 pairs, whatever face was measured and with a pair's two barriers related by its measured gap, and were 0.45 eV off for electrons and 0.53 for holes (root mean square), with the largest misses on wide gaps. Their differences between two substrates under one metal beat predicting none, though for electrons only narrowly without the gaps of over 5 eV, but those between two metals on one substrate didn't: they were 0.44 eV off against 0.38, though 70% of those measured at 0.2 eV or more had the right sign. The works were compared with those of 62 pairs, mostly from liquid drops on ceramics or glass and then raised by 28% (the median by which the solid metals' calculated surface energies exceed their liquids' measured surface tensions), and were 0.76 J/m² too high on average, most of all on nitrides, SiC and diamond, and their differences were worse than predicting none (1.04 against 0.54 J/m²). The dipole is unchecked. Where two metals' barriers were calculated to differ by 0.65 eV or more, the measured difference was typically a third of that, so a ranking of metals is the calculation's, and may not hold in real contacts. The 25 electron barriers that were calculated at 0.6 eV or less, with 1.5 eV or more for holes, were 0.5 eV too low on average. About a fifth of the library was added after this comparison: most of its magnets, ordered alloys and semimetals, every crystal of over 24 atoms, and those with Pr, Nd or a noble gas. Eleven electron barriers with those metals, seven of them Cr's, were then 0.77 eV off, or 0.43 without Cr on BN, which was 2.2 eV too low. Three more were stopped unfinished.", "properties": {"electron barrier": {"bar": "missed, with an error in a change of substrate of 0.63 eV, against a bar of 0.40 and 1.31 for predicting no change", "least_change_taken_as_resolved": "0.65 eV"}, "hole barrier": {"bar": "missed, with an error in a change of substrate of 0.80 eV, against a bar of 0.40 and 1.71 for predicting no change", "least_change_taken_as_resolved": "0.8 eV"}}, "failed": {"a barrier's change between two metals on one substrate": "an error of 0.44 eV, against a bar of 0.40 and 0.38 for predicting no change", "work of separation": "an error in a change of 1.04 J/m², against a bar of 0.45 and 0.54 for predicting no change"}}, "known_limit": "Against measurements of liquid metals on crystals with a gap, this method's works of separation did worse than predicting no change. They are those of ideal, clean faces, and can be many times the measured ones, above all on diamond, SiC and nitrides.", "warnings": ["Nothing tests how far the two crystals would react in time, or whether this interface could be grown. Other faces, endings or oxygen contents can give very different values."], "caution": "Some of these results are doubtful; see the notes after them.", "substrate": {"formula": "SiO2", "space_group": "P3_221", "lattice_lengths_A": [4.874, 4.874, 5.383], "face": "(01-11)", "cells_in_the_ending": 1, "outer_planes_before_relaxing": "O, SiO at 0.9 Å, SiO₂ at 1.3 Å, SiO at 1.7 Å", "on_the_relaxed_bare_face": "each element's outermost atom lies at a depth of 0.0 Å for O and 0.9 Å for Si", "hse06_gap_eV": 7.86, "r2scan_rvv10_gap_without_spin_orbit_coupling_eV": 6.59, "spin_orbit_coupling_included": false, "bare_ionisation_energy_eV": 9.23, "bare_electron_affinity_eV": 1.36}, "film": {"formula": "NiAl", "space_group": "Pm-3m", "lattice_lengths_A": [2.857, 2.857, 2.857], "face": "(110)", "cells_in_the_ending": 1, "outer_planes_before_relaxing": "NiAl, NiAl at 2.0 Å", "on_the_relaxed_bare_face": "each element's outermost atom lies at a depth of 0.0 Å for Al and 0.2 Å for Ni", "note": "The lattice lengths are the unstrained crystal's, and the bare levels the strained film's.", "bare_work_function_eV": 4.88}, "fit": "6 cells of NiAl(110) on 2 of SiO₂(01-11), with [1-11] along [2-1-10], in 66.7 Å² and 180 atoms; the film is strained by −1.5% and −2.3% in the plane and +1.2% along its normal", "values": {"electron_barrier_eV": 3.34, "hole_barrier_eV": 4.52, "work_of_separation_J_per_m2": 1.01, "shortest_distance_across_A": 1.8, "interface_dipole_eV": 0.18}, "standard_errors": {"electron_barrier_eV": 0.13, "hole_barrier_eV": 0.13, "interface_dipole_eV": 0.13}, "definitions": {"electron_barrier_eV": "The substrate's conduction edge less the Fermi level.", "hole_barrier_eV": "The Fermi level less the substrate's valence edge.", "work_of_separation_J_per_m2": "The energy to part the interface into two relaxed slabs, with the film still strained.", "shortest_distance_across_A": "The shortest distance between an atom of the substrate and one of the film.", "interface_dipole_eV": "How far joining raises the film's levels against the substrate's, from where a common vacuum level puts them.", "standard_errors": "Rough allowances for tied endings, a field in a slab, charge in r²SCAN's bands or a semimetal's gap on the k-mesh. They aren't statistical, and leave out the method's own error."}, "search": ["the learned potential PET-MAD, with D3's dispersion, relaxed 32 placings, and has a work of separation of 1.13 J/m² for this one", "SiO₂ ends, before relaxing and in one cell of its face, in O, SiO at 0.9 Å, SiO₂ at 1.3 Å, SiO at 1.7 Å", "NiAl ends, before relaxing and in one cell of its face, in NiAl, NiAl at 2.0 Å"], "other_endings": [], "bonding": "shortest distance across 1.80 Å (Al–O, the film's atom first); contacts within 1.17 times their covalent radii and 0.7 Å of both atoms' shortest: Al–O 3.0 per nm² at 1.80–1.83 Å, Ni–O 1.5 per nm² at 2.07 Å, Ni–Si 3.0 per nm² at 2.32 Å", "structure": {"cell_A": [[4.874, 0.0, 0.0], [0.0, 13.681, 0.0], [0.0, 0.0, 44.8]], "symbols": "O Si O O Si O O Si O O Si O O Si O O Si O O Si O O Si O O Si O O Si O O Si O O Si O O Si O O Si O O Si O O Si O O Si O O Si O O Si O O Si O O Si O O Si O O Si O O Si O O Si O O Si O O Si O O Si O O Si O O Si O O Si O O Si O O Si O O Si O O Si O O Si O Ni Al Ni Al Ni Al Ni Al Ni Al Ni Al Ni Al Ni Al Ni Al Ni Al Ni Al Ni Al Ni Al Ni Al Ni Al Ni Al Ni Al Ni Al Ni Al Ni Al Ni Al Ni Al Ni Al Ni Al Ni Al Ni Al Ni Al Ni Al Ni Al Ni Al Ni Al Ni Al Ni Al Ni Al Ni Al Ni Al", "substrate_atoms": 108, "positions_from_the_learned_potential_A": [[3.54, 5.48, 6.98], [3.81, 0.56, 8.95], [1.81, 3.47, 7.78], [4.76, 1.62, 8.25], [2.73, 4.82, 8.1], [2.3, 0.99, 8.79], [1.65, 5.86, 8.88], [1.31, 2.27, 8.67], [3.58, 4.31, 9.45], [1.1, 2.71, 10.23], [3.59, 4.7, 10.98], [4.15, 0.84, 10.9], [4.59, 5.97, 11.27], [0.17, 2.24, 11.42], [2.18, 5.14, 11.62], [4.02, 3.39, 11.85], [1.16, 6.33, 11.84], [1.11, 1.92, 12.67], [1.11, 6.65, 13.41], [1.13, 2.18, 14.27], [4.11, 5.11, 14.42], [2.09, 3.44, 14.59], [0.17, 6.4, 14.71], [4.53, 2.52, 14.82], [1.67, 0.85, 14.99], [3.57, 3.78, 15.14], [1.11, 6.16, 16.0], [3.54, 4.04, 16.74], [1.13, 6.42, 17.59], [1.67, 2.51, 17.74], [4.53, 0.84, 17.91], [2.61, 3.8, 18.03], [4.53, 6.76, 18.14], [1.67, 5.08, 18.31], [1.13, 1.18, 18.46], [3.54, 3.55, 19.32], [1.11, 1.44, 20.06], [3.57, 3.86, 20.9], [1.6, 6.83, 21.03], [4.51, 5.14, 21.18], [0.29, 1.31, 21.43], [2.1, 4.23, 21.47], [4.17, 2.57, 21.66], [1.1, 5.47, 21.75], [1.41, 1.29, 22.62], [1.0, 5.76, 23.35], [1.28, 1.32, 24.22], [4.11, 4.21, 24.58], [2.22, 2.43, 25.0], [0.16, 5.53, 24.69], [4.61, 1.63, 24.55], [4.05, 6.8, 25.05], [3.81, 2.8, 25.37], [1.14, 5.43, 25.98], [1.11, 12.32, 6.98], [1.37, 7.4, 8.95], [4.25, 10.31, 7.78], [2.32, 8.46, 8.25], [0.29, 11.66, 8.1], [4.74, 7.83, 8.79], [4.08, 12.7, 8.88], [3.75, 9.11, 8.67], [1.14, 11.15, 9.45], [3.54, 9.55, 10.23], [1.16, 11.54, 10.98], [1.71, 7.68, 10.9], [2.15, 12.81, 11.27], [2.61, 9.08, 11.42], [4.62, 11.98, 11.62], [1.58, 10.23, 11.85], [3.6, 13.17, 11.84], [3.54, 8.76, 12.67], [3.54, 13.49, 13.41], [3.57, 9.02, 14.27], [1.67, 11.96, 14.42], [4.53, 10.28, 14.59], [2.61, 13.24, 14.71], [2.09, 9.36, 14.82], [4.11, 7.69, 14.99], [1.13, 10.62, 15.14], [3.54, 13.0, 16.0], [1.11, 10.88, 16.74], [3.57, 13.26, 17.59], [4.11, 9.35, 17.74], [2.09, 7.68, 17.91], [0.17, 10.64, 18.03], [2.09, 13.6, 18.14], [4.11, 11.92, 18.31], [3.57, 8.02, 18.46], [1.11, 10.39, 19.32], [3.54, 8.28, 20.06], [1.22, 10.72, 20.89], [4.25, 13.66, 21.44], [2.21, 11.99, 21.14], [2.59, 8.06, 21.33], [4.64, 11.05, 21.49], [1.78, 9.42, 21.66], [3.63, 12.24, 21.87], [3.46, 7.69, 22.65], [3.41, 12.19, 23.46], [3.46, 8.1, 24.2], [1.54, 10.99, 24.99], [4.44, 9.37, 24.42], [2.55, 12.25, 24.81], [1.99, 8.43, 24.79], [1.6, 13.55, 24.84], [0.89, 9.53, 25.36], [3.58, 12.39, 26.06], [3.18, 7.93, 37.66], [2.37, 5.65, 37.82], [1.56, 6.79, 35.66], [3.99, 6.79, 35.71], [3.18, 7.93, 33.67], [2.37, 5.65, 33.66], [1.57, 6.78, 31.63], [4.01, 6.78, 31.62], [3.25, 7.9, 29.6], [2.36, 5.65, 29.6], [1.59, 6.8, 27.65], [4.0, 6.82, 27.39], [4.81, 5.65, 37.66], [3.99, 3.37, 37.82], [3.18, 4.51, 35.66], [0.74, 4.51, 35.71], [4.81, 5.65, 33.67], [3.99, 3.37, 33.66], [3.18, 4.52, 31.64], [0.74, 4.51, 31.62], [4.81, 5.64, 29.52], [3.95, 3.36, 29.64], [3.2, 4.46, 27.73], [0.71, 4.48, 27.46], [3.18, 1.09, 37.66], [2.37, 12.49, 37.82], [1.56, 13.63, 35.66], [3.99, 13.63, 35.71], [3.18, 1.09, 33.67], [2.37, 12.49, 33.66], [1.53, 13.64, 31.62], [3.96, 13.64, 31.63], [3.12, 1.1, 29.55], [2.35, 12.5, 29.62], [1.44, 13.66, 27.76], [3.95, 13.61, 27.37], [1.56, 3.37, 37.66], [0.74, 1.09, 37.82], [4.81, 2.23, 35.66], [2.37, 2.23, 35.71], [1.56, 3.37, 33.67], [0.74, 1.09, 33.66], [4.78, 2.24, 31.63], [2.34, 2.24, 31.62], [1.5, 3.38, 29.55], [0.67, 1.12, 29.61], [4.6, 2.28, 27.52], [2.19, 2.2, 27.46], [4.81, 12.49, 37.66], [3.99, 10.21, 37.82], [3.18, 11.35, 35.66], [0.74, 11.35, 35.71], [4.81, 12.49, 33.67], [3.99, 10.21, 33.66], [3.19, 11.35, 31.63], [0.75, 11.35, 31.64], [4.76, 12.52, 29.6], [4.05, 10.18, 29.62], [3.19, 11.29, 27.73], [0.77, 11.34, 27.65], [1.56, 10.21, 37.66], [0.74, 7.93, 37.82], [4.81, 9.07, 35.66], [2.37, 9.07, 35.71], [1.56, 10.21, 33.67], [0.74, 7.93, 33.66], [4.85, 9.06, 31.64], [2.41, 9.05, 31.64], [1.62, 10.19, 29.64], [0.79, 7.92, 29.59], [0.07, 9.09, 27.52], [2.47, 9.04, 27.62]], "relaxed_positions_A": [[3.54, 5.48, 6.98], [3.81, 0.56, 8.95], [1.81, 3.47, 7.78], [4.76, 1.62, 8.25], [2.73, 4.82, 8.1], [2.3, 0.99, 8.79], [1.65, 5.86, 8.88], [1.31, 2.27, 8.67], [3.58, 4.31, 9.45], [1.1, 2.71, 10.23], [3.59, 4.7, 10.98], [4.15, 0.84, 10.9], [4.59, 5.97, 11.27], [0.17, 2.24, 11.42], [2.18, 5.14, 11.62], [4.02, 3.39, 11.85], [1.16, 6.33, 11.84], [1.11, 1.92, 12.67], [1.11, 6.65, 13.41], [1.13, 2.18, 14.27], [4.11, 5.11, 14.42], [2.09, 3.44, 14.59], [0.17, 6.4, 14.71], [4.53, 2.52, 14.82], [1.67, 0.85, 14.99], [3.57, 3.78, 15.14], [1.11, 6.16, 16.0], [3.54, 4.04, 16.74], [1.13, 6.42, 17.59], [1.67, 2.51, 17.74], [4.53, 0.84, 17.91], [2.61, 3.8, 18.03], [4.53, 6.76, 18.14], [1.67, 5.08, 18.31], [1.13, 1.18, 18.46], [3.54, 3.55, 19.32], [1.11, 1.44, 20.06], [3.56, 3.86, 20.91], [1.6, 6.82, 21.02], [4.51, 5.14, 21.16], [0.29, 1.31, 21.44], [2.09, 4.23, 21.45], [4.17, 2.57, 21.64], [1.09, 5.47, 21.75], [1.43, 1.3, 22.6], [1.0, 5.73, 23.35], [1.29, 1.32, 24.22], [4.11, 4.18, 24.59], [2.24, 2.42, 24.97], [0.16, 5.5, 24.7], [4.61, 1.63, 24.51], [4.05, 6.78, 25.01], [3.83, 2.77, 25.39], [1.13, 5.4, 25.98], [1.11, 12.32, 6.98], [1.37, 7.4, 8.95], [4.25, 10.31, 7.78], [2.32, 8.46, 8.25], [0.29, 11.66, 8.1], [4.74, 7.83, 8.79], [4.08, 12.7, 8.88], [3.75, 9.11, 8.67], [1.14, 11.15, 9.45], [3.54, 9.55, 10.23], [1.16, 11.54, 10.98], [1.71, 7.68, 10.9], [2.15, 12.81, 11.27], [2.61, 9.08, 11.42], [4.62, 11.98, 11.62], [1.58, 10.23, 11.85], [3.6, 13.17, 11.84], [3.54, 8.76, 12.67], [3.54, 13.49, 13.41], [3.57, 9.02, 14.27], [1.67, 11.96, 14.42], [4.53, 10.28, 14.59], [2.61, 13.24, 14.71], [2.09, 9.36, 14.82], [4.11, 7.69, 14.99], [1.13, 10.62, 15.14], [3.54, 13.0, 16.0], [1.11, 10.88, 16.74], [3.57, 13.26, 17.59], [4.11, 9.35, 17.74], [2.09, 7.68, 17.91], [0.17, 10.64, 18.03], [2.09, 13.6, 18.14], [4.11, 11.92, 18.31], [3.57, 8.02, 18.46], [1.11, 10.39, 19.32], [3.54, 8.28, 20.06], [1.21, 10.73, 20.9], [4.25, 13.66, 21.43], [2.2, 11.99, 21.13], [2.59, 8.06, 21.34], [4.63, 11.06, 21.47], [1.77, 9.41, 21.65], [3.62, 12.24, 21.89], [3.47, 7.71, 22.64], [3.42, 12.17, 23.47], [3.47, 8.1, 24.21], [1.56, 10.97, 24.99], [4.46, 9.35, 24.43], [2.55, 12.24, 24.83], [1.99, 8.42, 24.76], [1.59, 13.53, 24.78], [0.9, 9.5, 25.4], [3.57, 12.43, 26.07], [3.19, 7.93, 37.73], [2.38, 5.65, 37.89], [1.56, 6.79, 35.74], [4.0, 6.79, 35.79], [3.19, 7.93, 33.75], [2.38, 5.65, 33.74], [1.58, 6.78, 31.71], [4.03, 6.78, 31.69], [3.26, 7.91, 29.68], [2.38, 5.66, 29.67], [1.63, 6.8, 27.7], [4.03, 6.84, 27.51], [4.81, 5.65, 37.73], [4.0, 3.37, 37.89], [3.19, 4.51, 35.74], [0.75, 4.51, 35.79], [4.81, 5.65, 33.75], [4.0, 3.37, 33.74], [3.18, 4.52, 31.71], [0.74, 4.52, 31.68], [4.82, 5.64, 29.56], [3.96, 3.36, 29.71], [3.21, 4.47, 27.79], [0.74, 4.49, 27.48], [3.19, 1.09, 37.73], [2.38, 12.49, 37.89], [1.56, 13.63, 35.74], [4.0, 13.63, 35.79], [3.19, 1.09, 33.75], [2.38, 12.49, 33.74], [1.53, 13.65, 31.66], [3.97, 13.65, 31.68], [3.11, 1.11, 29.56], [2.36, 12.5, 29.67], [1.42, 13.66, 27.81], [3.94, 13.65, 27.39], [1.56, 3.37, 37.73], [0.75, 1.09, 37.89], [4.81, 2.23, 35.74], [2.37, 2.23, 35.79], [1.56, 3.37, 33.75], [0.75, 1.09, 33.74], [4.79, 2.25, 31.73], [2.35, 2.24, 31.67], [1.51, 3.39, 29.58], [0.65, 1.14, 29.66], [4.57, 2.32, 27.54], [2.17, 2.2, 27.51], [4.81, 12.49, 37.73], [4.0, 10.21, 37.89], [3.19, 11.35, 35.74], [0.75, 11.35, 35.79], [4.81, 12.49, 33.75], [4.0, 10.21, 33.74], [3.19, 11.35, 31.68], [0.75, 11.36, 31.69], [4.77, 12.54, 29.62], [4.09, 10.19, 29.67], [3.21, 11.31, 27.77], [0.79, 11.33, 27.69], [1.56, 10.21, 37.73], [0.75, 7.93, 37.89], [4.81, 9.07, 35.74], [2.37, 9.07, 35.79], [1.56, 10.21, 33.75], [0.75, 7.93, 33.74], [4.85, 9.06, 31.71], [2.41, 9.06, 31.7], [1.66, 10.19, 29.67], [0.8, 7.92, 29.65], [0.14, 9.08, 27.55], [2.52, 9.05, 27.65]], "largest_force_eV_per_A": 0.077}, "notes_on_the_results": {"warnings": ["The slab of SiO₂ carries a field, by which its levels are put 0.85 eV higher at the interface than in its middle. The values are less sure for that.", "Alone, the slab of SiO₂ has states deep in its gap, as a face that isn't fully reconstructed does. Its bare levels, the dipole and the work may therefore be far from a real surface's, and so may the line-up where the crystals hardly bond.", "Alone, the slab of SiO₂ has rearranged, moving an atom of O by 1.9 Å. Its bare levels are that slab's, and the work is measured against it."]}, "run_times": ["structure search with the learned potential PET-MAD and D3 (180 atoms): 656 s on 16 vCPUs (AMD EPYC).", "r²SCAN+rVV10 potentials and edges of a bulk crystal in our DFT code (9 atoms): 8 s on 16 vCPUs (AMD EPYC).", "HSE06 band edges of a bulk crystal in our DFT code (9 atoms): 16 s on 16 vCPUs (AMD EPYC).", "r²SCAN+rVV10 relaxation of a slab in our DFT code, 3 runs (72 to 180 atoms): 83 to 640 s each on 16 vCPUs (Intel Xeon).", "r²SCAN+rVV10 single point of a slab in our DFT code, 3 runs (72 to 180 atoms): 101 to 551 s each on 16 vCPUs (Intel Xeon)."]}